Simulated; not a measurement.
{"formula": "CaNbF7", "space_group": "P2_1/m", "property": "surface energy and band edges", "of": {"face": "(0 0 1)", "termination": "F, with F at 0.68 Å and NbF2 at 1.80 Å beneath it as cut"}, "method": {"name": "r²SCAN on a slab", "program": "dft"}, "notes": ["The cut isn't flat, but goes round some atoms.", "The cut breaks 12.0 Ca–F (2.31 to 2.56 Å) bonds per nm², for the two new faces together.", "The slab is bare and stoichiometric. A learned potential (PET-OMat) chose its cut and starting positions, from which r²SCAN relaxed it.", "The remaining notes are on the crystal's structure and ground state.", "The gap of a halide in r²SCAN is typically 25 to 35% too narrow, by our tests."], "caution": "Some of these results are doubtful; see the notes after them.", "structure": {"cell": {"a": 4.757, "b": 7.016, "c": 6.522, "beta": 94.76}, "sites": [["Ca", "2e", 0.0265, 0.25, 0.3246], ["Nb", "2e", 0.4765, 0.25, 0.7818], ["F", "2e", 0.1747, 0.25, 0.9569], ["F", "2e", 0.5998, 0.25, 0.4988], ["F", "2e", 0.6704, 0.25, 0.0606], ["F", "4f", 0.1923, 0.0744, 0.6323], ["F", "4f", 0.3131, 0.5181, 0.2162]], "relaxed_in": "r²SCAN", "starting_structure": "a guess, made by putting other elements into another crystal's structure, and relaxing or resizing it with learned potentials", "slab": {"atoms": 36, "thickness_A": 13.0, "surface_cell": {"a": 4.76, "b": 7.02, "gamma": 90.0}}}, "values": {"surface_energy_J_per_m2": null, "ionisation_energy_eV": null, "electron_affinity_eV": null}, "ground_state": {"method": "r²SCAN", "program": "dft", "energy_above_hull_meV_per_atom": 0, "magnetic_order": "none"}, "notes_on_the_results": {"notes": ["More than 3.5 Å below the face, neighbouring atoms move 0.6 Å against each other as the slab relaxes, so it may no longer be a piece of this crystal. So its figures are unreliable, and none is given as a value."], "on_the_method": {"known_error": "None applies, since it gives no value."}}, "run_times": {"this_property": ["The learned potential PET-OMat, first guess at the structure, which DFT may not use (18 atoms): 11 s on 4 vCPUs (AMD EPYC).", "The learned potential PET-OMat, screening and relaxations of candidate slabs, 3 runs (at most 128 atoms): from 1.7 min (1 face) to 18 min (16 faces) on 16 vCPUs, summing to 21 min.", "r²SCAN relaxation in a fixed cell, 5 runs (cell with vacuum): from 15 s (36 atoms, 12 k-points, 7 steps) to 57 s (108 atoms, 6 k-points, 7 steps) on 16 vCPUs, summing to 2.6 min.", "r²SCAN single point, 6 runs (cell with vacuum): from 6 s (36 atoms, 15 k-points) to 40 s (108 atoms, 9 k-points) on 16 vCPUs, summing to 2.2 min.", "r²SCAN single point, 4 runs: from 14 s (18 atoms, 60 k-points) to 33 s (36 atoms, 6 k-points, cell with vacuum) on 4 vCPUs (Intel Xeon), summing to 1.7 min.", "r²SCAN single point with band energies, 2 runs (cell with vacuum): 46 s (54 atoms, 20 k-points, bands at 29 k-points) and 1.7 min (108 atoms, 9 k-points, bands at 20 k-points) on 16 vCPUs (AMD EPYC).", "r²SCAN single point with band energies, 2 runs (18 atoms, bands at 1 k-point): 10 s (24 k-points) and 12 s (45 k-points) on 4 vCPUs (Intel Xeon).", "HSE06 single point with band energies (18 atoms, 24 k-points, bands at 3 k-points): 15 s on 16 vCPUs (AMD EPYC).", "HSE06 single point, 2 runs (cell with vacuum): 24 s (36 atoms, 6 k-points) and 52 s (72 atoms, 4 k-points) on 16 vCPUs (AMD EPYC).", "Together these used 8.2 vCPU-hours.", "These runs were for 3 cuts of its faces together."]}}